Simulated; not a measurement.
{"material": "F-43m InP(110) on Imma BaPbO₃(001)", "family": "junctions of semiconductors and insulators", "design": {"substrate": "BaPbO3", "film": "InP", "fit": 1}, "method": "One abrupt interface between two stoichiometric slabs in vacuum, at 0 K, with the film strained to the substrate. Indices are on the axes of each space group's standard setting. Each crystal was relaxed beforehand in r²SCAN+rVV10 in VASP. The learned potential PET-MAD ranked its faces and endings, and with D3 chose the arrangement, and but for magnetic metals and some other magnets set the film's thinning and inner displacements and each slab's far face, which DFT holds as they are. r²SCAN+rVV10 in our DFT code (PAW, 480 eV, dipole correction) relaxed up to 6 Å on each side of the interface, and the same atoms of each slab alone, for up to three pairs of endings. The values are those of the pair with the highest work of separation less the cost of its two cuts, which is the potential's less what the bare slabs gain in DFT. Band edges are those of the unstrained bulk crystals in HSE06, plus any spin–orbit shift from r²SCAN in VASP, lined up by the atoms' potentials in each slab's middle, and followed to the interface along any field there.", "check_against_measurements": {"summary": "The valence offsets were compared with published measurements on 103 pairs, whatever face was measured, and the conduction offsets on 40, many of them derived from measured gaps. They were 0.91 and 0.93 eV off (root mean square). Half of the valence offsets were within 0.38 eV, but 19 missed by over 1 eV, and the worst by 3.9 eV. Sorted afterwards, those with a face that is said to be made neutral by a partly filled plane, or with a warning of a field, did no better than predicting no change, and those with a gap of over 6 eV were about 1.2 eV off. The work and the dipole are unchecked. About a fifth of the library was added after this comparison: most of its magnets, ordered alloys and semimetals, every crystal of over 24 atoms, and those with Pr, Nd or a noble gas.", "properties": {"valence offset": {"bar": "missed, with a mean error in a change of 0.92 eV, against a bar of 0.35 and 1.76 for predicting no change", "least_change_taken_as_resolved": "0.95 eV"}, "conduction offset": {"bar": "missed, with a mean error in a change of 0.70 eV, against a bar of 0.35 and 1.42 for predicting no change", "least_change_taken_as_resolved": "0.95 eV"}}}, "known_limit": "Our DFT code often warns that a k-mesh, which is shifted off Γ, lacks the crystal's symmetry. For 107 bulk crystals with that warning, the HSE06 gaps were within 0.1 eV of VASP's. Its effect on the slabs is untested.", "warnings": ["Spin–orbit coupling may close or invert BaPbO₃'s gap, which these edges don't allow for, so they may be out by a few tenths of an eV.", "Nothing tests how far the two crystals would react in time, or whether this interface could be grown. Other faces, endings or oxygen contents can give very different values."], "caution": "Some of these results are doubtful; see the notes after them.", "substrate": {"formula": "BaPbO3", "space_group": "Imma", "lattice_lengths_A": [6.028, 8.507, 6.11], "face": "(001)", "cells_in_the_ending": 1, "outer_planes_before_relaxing": "O₂, O at 1.1 Å, Ba₂Pb₂ at 1.5 Å, O at 1.9 Å (the cut goes through a plane of O₄, and leaves it partly filled, with O₂)", "on_the_relaxed_bare_face": "each element's outermost atom lies at a depth of 0.0 Å for O, 1.0 Å for Ba and 1.1 Å for Pb", "hse06_gap_eV": 0.52, "r2scan_rvv10_gap_without_spin_orbit_coupling_eV": 0.3, "spin_orbit_coupling_included": true, "bare_ionisation_energy_eV": 7.04, "bare_electron_affinity_eV": 6.52}, "film": {"formula": "InP", "space_group": "F-43m", "lattice_lengths_A": [5.886, 5.886, 5.886], "face": "(110)", "cells_in_the_ending": 1, "outer_planes_before_relaxing": "InP, InP at 2.1 Å", "on_the_relaxed_bare_face": "each element's outermost atom lies at a depth of 0.0 Å for P and 0.6 Å for In", "note": "The lattice lengths are the unstrained crystal's, and the bare levels the strained film's.", "hse06_gap_eV": 1.38, "r2scan_rvv10_gap_without_spin_orbit_coupling_eV": 1.06, "spin_orbit_coupling_included": true, "bare_ionisation_energy_eV": 5.67, "bare_electron_affinity_eV": 4.29}, "fit": "2 cells of InP(110) on 1 of BaPbO₃(001), with [001] along [100], in 51.3 Å² and 124 atoms; the film is strained by +2.4% and +2.2% in the plane and −1.5% along its normal", "values": {"valence_offset_eV": 0.62, "conduction_offset_eV": 1.49, "work_of_separation_J_per_m2": 2.45, "shortest_distance_across_A": 1.58, "interface_dipole_eV": -0.74, "alignment": "a broken gap (type III), with the lower conduction edge in BaPbO₃ and the higher valence edge in InP"}, "standard_errors": {"valence_offset_eV": 0.2, "conduction_offset_eV": 0.2, "interface_dipole_eV": 0.2}, "definitions": {"valence_offset_eV": "The film's valence edge less the substrate's.", "conduction_offset_eV": "The film's conduction edge less the substrate's.", "work_of_separation_J_per_m2": "The energy to part the interface into two relaxed slabs, with the film still strained.", "shortest_distance_across_A": "The shortest distance between an atom of the substrate and one of the film.", "interface_dipole_eV": "How far joining raises the film's levels against the substrate's, from where a common vacuum level puts them.", "standard_errors": "Rough allowances for tied endings, a field in a slab, charge in r²SCAN's bands or a semimetal's gap on the k-mesh. They aren't statistical, and leave out the method's own error."}, "search": ["the learned potential PET-MAD, with D3's dispersion, relaxed 32 placings, and has a work of separation of 2.62 J/m² for this one", "BaPbO₃ ends, before relaxing and in one cell of its face, in O₂, O at 1.1 Å, Ba₂Pb₂ at 1.5 Å, O at 1.9 Å (the cut goes through a plane of O₄, and leaves it partly filled, with O₂)", "InP ends, before relaxing and in one cell of its face, in InP, InP at 2.1 Å"], "other_endings": [], "bonding": "shortest distance across 1.58 Å (P–O, the film's atom first); contacts within 1.17 times their covalent radii and 0.7 Å of both atoms' shortest: P–O 3.9 per nm² at 1.58 Å, In–O 3.9 per nm² at 2.10 Å", "structure": {"cell_A": [[6.028, 0.0, 0.0], [0.0, 8.507, 0.0], [0.0, 0.0, 60.48]], "symbols": "O O O Ba Pb Pb Ba O O O O O O Ba Pb Pb Ba O O O O O O Ba Pb Pb Ba O O O O O O Ba Pb Pb Ba O O O O O O Ba Pb Pb Ba O O O O O O Ba Pb Pb Ba O O O O O O Ba Pb Pb Ba O O O O O O Ba Pb Pb Ba O O O In P In P In P In P In P In P In P In P In P In P In P In P In P In P In P In P In P In P In P In P In P In P", "substrate_atoms": 80, "positions_from_the_learned_potential_A": [[4.83, 4.19, 7.2], [4.83, 0.06, 7.2], [2.59, 6.37, 7.88], [6.02, 2.12, 8.24], [3.12, 8.46, 8.32], [3.12, 4.3, 8.32], [5.96, 6.38, 8.2], [2.73, 2.12, 8.46], [1.39, 8.32, 9.6], [1.39, 4.44, 9.6], [4.35, 4.57, 10.06], [4.35, 8.19, 10.06], [5.97, 2.12, 10.91], [2.93, 6.38, 11.37], [6.02, 4.25, 11.35], [6.02, 0.0, 11.35], [3.01, 2.12, 11.34], [0.15, 6.38, 11.71], [4.52, 3.94, 12.88], [4.52, 0.31, 12.88], [1.51, 0.31, 12.88], [1.51, 3.94, 12.88], [3.01, 6.38, 14.0], [0.0, 2.13, 14.38], [3.01, 0.0, 14.41], [3.01, 4.25, 14.41], [0.0, 6.38, 14.44], [3.01, 2.13, 14.82], [1.51, 8.2, 15.94], [1.51, 4.56, 15.94], [4.52, 4.56, 15.94], [4.52, 8.2, 15.94], [0.0, 2.13, 17.06], [3.01, 6.38, 17.44], [0.0, 4.25, 17.46], [0.0, 0.0, 17.46], [3.01, 2.13, 17.49], [0.0, 6.38, 17.87], [4.52, 3.94, 18.99], [4.52, 0.31, 18.99], [1.51, 0.31, 18.99], [1.51, 3.94, 18.99], [3.01, 6.38, 20.11], [0.0, 2.13, 20.49], [3.01, 0.0, 20.52], [3.01, 4.25, 20.52], [0.0, 6.38, 20.55], [3.01, 2.13, 20.93], [1.51, 8.2, 22.05], [1.51, 4.56, 22.05], [4.52, 4.56, 22.05], [4.52, 8.2, 22.05], [0.0, 2.13, 23.17], [3.01, 6.38, 23.55], [0.0, 4.25, 23.57], [0.0, 0.0, 23.57], [3.01, 2.13, 23.6], [0.0, 6.38, 23.98], [4.52, 3.94, 25.1], [4.52, 0.31, 25.1], [1.51, 0.31, 25.1], [1.51, 3.94, 25.1], [3.08, 6.38, 26.36], [6.02, 2.13, 26.54], [3.02, 0.01, 26.63], [3.02, 4.24, 26.62], [6.02, 6.38, 26.6], [3.05, 2.13, 26.98], [1.48, 8.35, 28.16], [1.48, 4.41, 28.16], [4.51, 4.41, 28.27], [4.5, 8.36, 28.27], [5.29, 2.13, 30.71], [2.97, 6.38, 29.42], [6.01, 4.29, 29.91], [6.01, 8.48, 29.91], [2.92, 2.13, 29.52], [5.35, 6.39, 30.76], [2.66, 8.49, 31.21], [2.66, 4.27, 31.22], [4.4, 2.13, 52.64], [3.19, 4.25, 53.28], [1.78, 4.25, 51.12], [0.32, 2.13, 51.04], [4.79, 2.13, 48.97], [3.31, 4.25, 49.02], [1.8, 4.25, 46.95], [0.32, 2.12, 46.95], [4.81, 2.12, 44.9], [3.34, 4.25, 44.9], [1.8, 4.25, 42.85], [0.32, 2.12, 42.85], [4.81, 2.12, 40.8], [3.34, 4.25, 40.8], [1.8, 4.25, 38.75], [0.32, 2.12, 38.75], [4.8, 2.13, 36.72], [3.34, 4.25, 36.7], [1.79, 4.25, 34.66], [0.35, 2.13, 34.7], [4.78, 2.13, 32.74], [3.34, 4.26, 32.64], [4.4, 6.38, 52.64], [3.19, 8.51, 53.28], [1.78, 8.51, 51.12], [0.32, 6.38, 51.04], [4.79, 6.38, 48.97], [3.31, 8.51, 49.02], [1.8, 8.5, 46.95], [0.32, 6.38, 46.95], [4.81, 6.38, 44.9], [3.34, 8.5, 44.9], [1.8, 8.5, 42.85], [0.32, 6.38, 42.85], [4.81, 6.38, 40.8], [3.34, 8.5, 40.8], [1.8, 8.5, 38.75], [0.32, 6.38, 38.75], [4.8, 6.38, 36.72], [3.34, 0.0, 36.7], [1.79, 0.0, 34.65], [0.35, 6.38, 34.72], [4.79, 6.39, 32.77], [3.34, 0.0, 32.64]], "relaxed_positions_A": [[4.83, 4.19, 7.2], [4.83, 0.06, 7.2], [2.59, 6.37, 7.88], [6.02, 2.12, 8.24], [3.12, 8.46, 8.32], [3.12, 4.3, 8.32], [5.96, 6.38, 8.2], [2.73, 2.12, 8.46], [1.39, 8.32, 9.6], [1.39, 4.44, 9.6], [4.35, 4.57, 10.06], [4.35, 8.19, 10.06], [5.97, 2.12, 10.91], [2.93, 6.38, 11.37], [6.02, 4.25, 11.35], [6.02, 0.0, 11.35], [3.01, 2.12, 11.34], [0.15, 6.38, 11.71], [4.52, 3.94, 12.88], [4.52, 0.31, 12.88], [1.51, 0.31, 12.88], [1.51, 3.94, 12.88], [3.01, 6.38, 14.0], [0.0, 2.13, 14.38], [3.01, 0.0, 14.41], [3.01, 4.25, 14.41], [0.0, 6.38, 14.44], [3.01, 2.13, 14.82], [1.51, 8.2, 15.94], [1.51, 4.56, 15.94], [4.52, 4.56, 15.94], [4.52, 8.2, 15.94], [0.0, 2.13, 17.06], [3.01, 6.38, 17.44], [0.0, 4.25, 17.46], [0.0, 0.0, 17.46], [3.01, 2.13, 17.49], [0.0, 6.38, 17.87], [4.52, 3.94, 18.99], [4.52, 0.31, 18.99], [1.51, 0.31, 18.99], [1.51, 3.94, 18.99], [3.01, 6.38, 20.11], [0.0, 2.13, 20.49], [3.01, 0.0, 20.52], [3.01, 4.25, 20.52], [0.0, 6.38, 20.55], [3.01, 2.13, 20.93], [1.51, 8.2, 22.05], [1.51, 4.56, 22.05], [4.52, 4.56, 22.05], [4.52, 8.2, 22.05], [0.0, 2.13, 23.17], [3.01, 6.38, 23.55], [0.0, 4.25, 23.57], [0.0, 0.0, 23.57], [3.01, 2.13, 23.6], [0.0, 6.38, 23.98], [4.52, 3.94, 25.1], [4.52, 0.31, 25.1], [1.51, 0.31, 25.1], [1.51, 3.94, 25.1], [3.1, 6.38, 26.35], [6.02, 2.13, 26.56], [3.01, 0.01, 26.63], [3.01, 4.24, 26.63], [6.0, 6.38, 26.62], [3.05, 2.13, 26.94], [1.45, 8.35, 28.12], [1.45, 4.41, 28.12], [4.48, 4.39, 28.26], [4.48, 8.37, 28.26], [5.25, 2.13, 30.66], [2.95, 6.38, 29.43], [6.0, 4.28, 29.91], [6.0, 8.48, 29.91], [2.9, 2.13, 29.51], [5.32, 6.38, 30.71], [2.64, 8.49, 31.18], [2.64, 4.28, 31.18], [4.43, 2.13, 52.62], [3.21, 4.26, 53.26], [1.81, 4.26, 51.1], [0.35, 2.13, 51.02], [4.82, 2.13, 48.94], [3.34, 4.26, 49.0], [1.83, 4.25, 46.93], [0.35, 2.13, 46.93], [4.84, 2.13, 44.88], [3.37, 4.25, 44.88], [1.83, 4.25, 42.83], [0.35, 2.13, 42.83], [4.84, 2.13, 40.78], [3.37, 4.25, 40.78], [1.83, 4.25, 38.73], [0.35, 2.13, 38.73], [4.83, 2.13, 36.69], [3.37, 4.25, 36.67], [1.8, 4.25, 34.64], [0.36, 2.13, 34.65], [4.77, 2.13, 32.71], [3.34, 4.26, 32.61], [4.43, 6.39, 52.62], [3.21, 8.51, 53.26], [1.81, 8.51, 51.1], [0.35, 6.39, 51.02], [4.82, 6.39, 48.94], [3.34, 8.51, 49.0], [1.83, 8.51, 46.93], [0.35, 6.38, 46.93], [4.84, 6.38, 44.88], [3.37, 8.51, 44.88], [1.83, 8.51, 42.83], [0.35, 6.38, 42.83], [4.84, 6.38, 40.78], [3.37, 8.51, 40.78], [1.83, 8.51, 38.73], [0.35, 6.38, 38.73], [4.83, 6.38, 36.7], [3.37, 0.0, 36.67], [1.8, 0.0, 34.64], [0.37, 6.38, 34.67], [4.78, 6.38, 32.74], [3.34, -0.0, 32.61]], "largest_force_eV_per_A": 0.014}, "notes_on_the_results": {"warnings": ["The slab of BaPbO₃ carries a field, by which its levels are put 0.15 eV lower at the interface than in its middle. The values are less sure for that.", "BaPbO₃'s bare levels, and so the dipole, are those of its partly filled plane, and may be far from a real surface's. So may the line-up, where the crystals hardly bond.", "In r²SCAN's narrower gaps the two crystals' bands overlap, so charge that passes between them may make the offsets too small.", "The joined cell has rearranged, moving an atom of O in BaPbO₃ by 1.6 Å, and another search could end elsewhere.", "The crystals have begun to react or mix, and the values include that. These atoms have lost at least half of their shortest bonds to their own crystal, and are bonded to the other: 2 O of BaPbO₃ (from Pb to P)."]}, "run_times": ["structure search with the learned potential PET-MAD and D3 (124 atoms): 370 s on 16 vCPUs (AMD EPYC).", "r²SCAN+rVV10 potentials and edges of a bulk crystal in our DFT code, 2 runs (2 to 10 atoms): 13 to 17 s each on 16 vCPUs (AMD EPYC, Intel Xeon).", "HSE06 band edges of a bulk crystal in our DFT code, 2 runs (2 to 10 atoms): 14 to 19 s each on 16 vCPUs (Intel Xeon).", "r²SCAN+rVV10 relaxation of a slab in our DFT code, 3 runs (44 to 124 atoms): 94 to 400 s each on 16 vCPUs (Intel Xeon).", "r²SCAN+rVV10 single point of a slab in our DFT code, 3 runs (44 to 124 atoms): 48 to 239 s each on 16 vCPUs (Intel Xeon)."]}